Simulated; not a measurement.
{"material": "Pnma MoGe₂(100) on P6₃/mmc BN(0001)", "family": "metals on semiconductors and insulators", "design": {"substrate": "BN", "film": "MoGe2", "fit": 1}, "method": "One abrupt interface between two stoichiometric slabs in vacuum, at 0 K, with the film strained to the substrate. Indices are on the axes of each space group's standard setting. Each crystal was relaxed beforehand in r²SCAN+rVV10 in VASP. The learned potential PET-MAD ranked its faces and endings, and with D3 chose the arrangement, and but for magnetic metals and some other magnets set the film's thinning and inner displacements and each slab's far face, which DFT holds as they are. r²SCAN+rVV10 in our DFT code (PAW, 480 eV, dipole correction) relaxed up to 6 Å on each side of the interface, and the same atoms of each slab alone, for up to three pairs of endings. The values are those of the pair with the highest work of separation less the cost of its two cuts, which is the potential's less what the bare slabs gain in DFT. Band edges are those of the unstrained bulk crystals in HSE06, plus any spin–orbit shift from r²SCAN in VASP, lined up by the atoms' potentials in each slab's middle, and followed to the interface along any field there.", "check_against_measurements": {"summary": "The barriers were compared with published measurements on 249 pairs, whatever face was measured and with a pair's two barriers related by its measured gap, and were 0.45 eV off for electrons and 0.53 for holes (root mean square), with the largest misses on wide gaps. Their differences between two substrates under one metal beat predicting none, though for electrons only narrowly without the gaps of over 5 eV, but those between two metals on one substrate didn't: they were 0.44 eV off against 0.38, though 70% of those measured at 0.2 eV or more had the right sign. The works were compared with those of 62 pairs, mostly from liquid drops on ceramics or glass and then raised by 28% (the median by which the solid metals' calculated surface energies exceed their liquids' measured surface tensions), and were 0.76 J/m² too high on average, most of all on nitrides, SiC and diamond, and their differences were worse than predicting none (1.04 against 0.54 J/m²). The dipole is unchecked. Where two metals' barriers were calculated to differ by 0.65 eV or more, the measured difference was typically a third of that, so a ranking of metals is the calculation's, and may not hold in real contacts. The 25 electron barriers that were calculated at 0.6 eV or less, with 1.5 eV or more for holes, were 0.5 eV too low on average. About a fifth of the library was added after this comparison: most of its magnets, ordered alloys and semimetals, every crystal of over 24 atoms, and those with Pr, Nd or a noble gas. Eleven electron barriers with those metals, seven of them Cr's, were then 0.77 eV off, or 0.43 without Cr on BN, which was 2.2 eV too low. Three more were stopped unfinished.", "properties": {"electron barrier": {"bar": "missed, with an error in a change of substrate of 0.63 eV, against a bar of 0.40 and 1.31 for predicting no change", "least_change_taken_as_resolved": "0.65 eV"}, "hole barrier": {"bar": "missed, with an error in a change of substrate of 0.80 eV, against a bar of 0.40 and 1.71 for predicting no change", "least_change_taken_as_resolved": "0.8 eV"}}, "failed": {"a barrier's change between two metals on one substrate": "an error of 0.44 eV, against a bar of 0.40 and 0.38 for predicting no change", "work of separation": "an error in a change of 1.04 J/m², against a bar of 0.45 and 0.54 for predicting no change"}}, "known_limit": "Against measurements of liquid metals on crystals with a gap, this method's works of separation did worse than predicting no change. They are those of ideal, clean faces, and can be many times the measured ones, above all on diamond, SiC and nitrides.", "warnings": ["Nothing tests whether the two crystals would react, or whether this interface could be grown. Other faces, endings or oxygen contents can give very different values."], "substrate": {"formula": "BN", "space_group": "P6_3/mmc", "lattice_lengths_A": [2.502, 2.502, 6.471], "face": "(0001)", "cells_in_the_ending": 1, "outer_planes_before_relaxing": "BN, BN at 3.2 Å", "hse06_gap_eV": 5.52, "r2scan_rvv10_gap_without_spin_orbit_coupling_eV": 4.72, "spin_orbit_coupling_included": false, "bare_ionisation_energy_eV": 6.58, "bare_electron_affinity_eV": 1.07}, "film": {"formula": "MoGe2", "space_group": "Pnma", "lattice_lengths_A": [6.334, 3.451, 8.56], "face": "(100)", "cells_in_the_ending": 1, "outer_planes_before_relaxing": "Ge, Ge at 0.5 Å, Mo₂ at 1.2 Å, Ge at 1.9 Å", "note": "The lattice lengths are the unstrained crystal's, and the bare levels the strained film's.", "bare_work_function_eV": 4.9}, "fit": "3 cells of MoGe₂(100) on 16 of BN(0001), with [001] along [1-100], in 86.8 Å² and 264 atoms; the film is strained by +1.3% and −3.3% in the plane and +1.4% along its normal", "values": {"electron_barrier_eV": 3.34, "hole_barrier_eV": 2.17, "work_of_separation_J_per_m2": 0.36, "shortest_distance_across_A": 3.32, "interface_dipole_eV": 0.49}, "standard_errors": {}, "definitions": {"electron_barrier_eV": "The substrate's conduction edge less the Fermi level.", "hole_barrier_eV": "The Fermi level less the substrate's valence edge.", "work_of_separation_J_per_m2": "The energy to part the interface into two relaxed slabs, with the film still strained.", "shortest_distance_across_A": "The shortest distance between an atom of the substrate and one of the film.", "interface_dipole_eV": "How far joining raises the film's levels against the substrate's, from where a common vacuum level puts them."}, "search": ["the learned potential PET-MAD, with D3's dispersion, relaxed 32 placings, and has a work of separation of 0.40 J/m² for this one", "BN ends, before relaxing and in one cell of its face, in BN, BN at 3.2 Å", "MoGe₂ ends, before relaxing and in one cell of its face, in Ge, Ge at 0.5 Å, Mo₂ at 1.2 Å, Ge at 1.9 Å"], "other_endings": [], "bonding": "shortest distance across 3.32 Å (Ge–N, the film's atom first); contacts within 1.17 times their covalent radii and 0.7 Å of both atoms' shortest: none", "structure": {"cell_A": [[0.0, 8.668, 0.0], [-10.009, 0.0, 0.0], [0.0, 0.0, 44.8]], "symbols": "B N B N B N B N B N B N B N B N B N B N B N B N B N B N B N B N B N B N B N B N B N B N B N B N B N B N B N B N B N B N B N B N B N B N B N B N B N B N B N B N B N B N B N B N B N B N B N B N B N B N B N B N B N B N B N B N B N B N B N B N B N B N B N B N B N B N B N B N B N B N B N B N B N B N B N B N B N B N B N B N B N B N B N B N B N B N B N B N B N B N B N B N B N B N B N B N Ge Ge Mo Mo Ge Ge Ge Ge Mo Mo Ge Ge Ge Ge Mo Mo Ge Ge Ge Ge Mo Mo Ge Ge Ge Ge Mo Mo Ge Ge Ge Ge Mo Mo Ge Ge Ge Ge Mo Mo Ge Ge Ge Ge Mo Mo Ge Ge Ge Ge Mo Mo Ge Ge Ge Ge Mo Mo Ge Ge Ge Ge Mo Mo Ge Ge Ge Ge Mo Mo Ge Ge", "substrate_atoms": 192, "positions_from_the_learned_potential_A": [[-7.49, 1.44, 6.65], [-6.24, 0.72, 6.65], [-6.27, 0.71, 9.97], [-7.52, 1.44, 9.97], [-7.51, 1.44, 13.34], [-6.26, 0.72, 13.34], [-6.26, 0.72, 16.57], [-7.51, 1.44, 16.57], [-7.51, 1.48, 19.93], [-6.26, 0.75, 19.93], [-6.28, 0.77, 23.24], [-7.53, 1.49, 23.24], [-8.74, 3.61, 6.65], [-7.49, 2.89, 6.65], [-7.52, 2.88, 9.97], [-8.77, 3.6, 9.97], [-8.76, 3.61, 13.34], [-7.51, 2.89, 13.34], [-7.51, 2.89, 16.57], [-8.76, 3.61, 16.57], [-8.76, 3.64, 19.93], [-7.51, 2.92, 19.93], [-7.53, 2.94, 23.26], [-8.78, 3.66, 23.25], [-4.99, 1.44, 6.65], [-3.74, 0.72, 6.65], [-3.76, 0.71, 9.97], [-5.01, 1.44, 9.97], [-5.0, 1.44, 13.34], [-3.75, 0.72, 13.34], [-3.75, 0.72, 16.57], [-5.0, 1.44, 16.57], [-5.01, 1.47, 19.93], [-3.76, 0.75, 19.93], [-3.77, 0.78, 23.21], [-5.03, 1.49, 23.24], [-6.24, 3.61, 6.65], [-4.99, 2.89, 6.65], [-5.01, 2.88, 9.97], [-6.27, 3.6, 9.97], [-6.26, 3.61, 13.34], [-5.0, 2.89, 13.34], [-5.0, 2.89, 16.57], [-6.26, 3.61, 16.57], [-6.26, 3.64, 19.93], [-5.01, 2.92, 19.93], [-5.03, 2.94, 23.26], [-6.28, 3.66, 23.27], [-7.49, 5.78, 6.65], [-6.24, 5.06, 6.65], [-6.27, 5.05, 9.97], [-7.52, 5.77, 9.97], [-7.51, 5.78, 13.34], [-6.26, 5.06, 13.34], [-6.26, 5.06, 16.57], [-7.51, 5.78, 16.57], [-7.51, 5.81, 19.93], [-6.26, 5.08, 19.93], [-6.28, 5.11, 23.24], [-7.53, 5.83, 23.22], [-8.74, 7.95, 6.65], [-7.49, 7.22, 6.65], [-7.52, 7.21, 9.97], [-8.77, 7.94, 9.97], [-8.76, 7.95, 13.34], [-7.51, 7.22, 13.34], [-7.51, 7.22, 16.57], [-8.76, 7.95, 16.57], [-8.76, 7.98, 19.93], [-7.51, 7.25, 19.92], [-7.53, 7.27, 23.21], [-8.79, 8.0, 23.19], [-2.49, 1.44, 6.65], [-1.23, 0.72, 6.65], [-1.26, 0.71, 9.97], [-2.51, 1.44, 9.97], [-2.5, 1.44, 13.34], [-1.25, 0.72, 13.34], [-1.25, 0.72, 16.57], [-2.5, 1.44, 16.57], [-2.51, 1.48, 19.93], [-1.25, 0.75, 19.93], [-1.27, 0.78, 23.17], [-2.52, 1.5, 23.18], [-3.74, 3.61, 6.65], [-2.49, 2.89, 6.65], [-2.51, 2.88, 9.97], [-3.76, 3.6, 9.97], [-3.75, 3.61, 13.34], [-2.5, 2.89, 13.34], [-2.5, 2.89, 16.57], [-3.75, 3.61, 16.57], [-3.76, 3.64, 19.94], [-2.5, 2.92, 19.93], [-2.52, 2.95, 23.22], [-3.77, 3.67, 23.26], [-4.99, 5.78, 6.65], [-3.74, 5.06, 6.65], [-3.76, 5.05, 9.97], [-5.01, 5.77, 9.97], [-5.0, 5.78, 13.34], [-3.75, 5.06, 13.34], [-3.75, 5.06, 16.57], [-5.0, 5.78, 16.57], [-5.01, 5.81, 19.93], [-3.76, 5.08, 19.93], [-3.78, 5.11, 23.25], [-5.03, 5.83, 23.22], [-6.24, 7.95, 6.65], [-4.99, 7.22, 6.65], [-5.01, 7.21, 9.97], [-6.27, 7.94, 9.97], [-6.26, 7.95, 13.34], [-5.0, 7.22, 13.34], [-5.0, 7.22, 16.57], [-6.26, 7.95, 16.57], [-6.26, 7.97, 19.93], [-5.01, 7.25, 19.93], [-5.03, 7.28, 23.21], [-6.28, 8.0, 23.21], [-9.99, 1.44, 6.65], [-8.74, 0.72, 6.65], [-8.77, 0.71, 9.97], [-0.01, 1.44, 9.97], [0.0, 1.44, 13.34], [-8.76, 0.72, 13.34], [-8.76, 0.72, 16.57], [0.0, 1.44, 16.57], [-0.01, 1.48, 19.93], [-8.77, 0.75, 19.93], [-8.78, 0.77, 23.2], [-0.02, 1.5, 23.17], [-1.23, 3.61, 6.65], [-9.99, 2.89, 6.65], [-0.01, 2.88, 9.97], [-1.26, 3.6, 9.97], [-1.25, 3.61, 13.34], [0.0, 2.89, 13.34], [0.0, 2.89, 16.57], [-1.25, 3.61, 16.57], [-1.26, 3.64, 19.94], [-0.01, 2.92, 19.93], [-0.02, 2.94, 23.22], [-1.27, 3.67, 23.23], [-2.49, 5.78, 6.65], [-1.23, 5.06, 6.65], [-1.26, 5.05, 9.97], [-2.51, 5.77, 9.97], [-2.5, 5.78, 13.34], [-1.25, 5.06, 13.34], [-1.25, 5.06, 16.57], [-2.5, 5.78, 16.57], [-2.51, 5.81, 19.93], [-1.26, 5.09, 19.93], [-1.27, 5.11, 23.24], [-2.53, 5.83, 23.24], [-3.74, 7.95, 6.65], [-2.49, 7.22, 6.65], [-2.51, 7.21, 9.97], [-3.76, 7.94, 9.97], [-3.75, 7.95, 13.34], [-2.5, 7.22, 13.34], [-2.5, 7.22, 16.57], [-3.75, 7.95, 16.57], [-3.76, 7.98, 19.93], [-2.51, 7.25, 19.93], [-2.52, 7.28, 23.2], [-3.78, 8.0, 23.19], [-9.99, 5.78, 6.65], [-8.74, 5.06, 6.65], [-8.77, 5.05, 9.97], [-0.01, 5.77, 9.97], [0.0, 5.78, 13.34], [-8.76, 5.06, 13.34], [-8.76, 5.06, 16.57], [0.0, 5.78, 16.57], [-0.0, 5.81, 19.93], [-8.76, 5.09, 19.93], [-8.78, 5.11, 23.24], [-0.02, 5.84, 23.24], [-1.23, 7.95, 6.65], [-9.99, 7.22, 6.65], [-0.01, 7.21, 9.97], [-1.26, 7.94, 9.97], [-1.25, 7.95, 13.34], [0.0, 7.22, 13.34], [0.0, 7.22, 16.57], [-1.25, 7.95, 16.57], [-1.26, 7.98, 19.93], [-0.01, 7.26, 19.93], [-0.03, 7.28, 23.2], [-1.27, 8.0, 23.16], [-9.67, 5.54, 38.15], [-9.67, 1.78, 37.84], [-9.67, 8.0, 36.96], [-1.33, 3.65, 37.06], [-1.33, 6.12, 36.35], [-1.33, 1.04, 35.89], [-9.67, 3.32, 35.12], [-9.67, 6.9, 34.62], [-9.67, 0.71, 33.85], [-1.33, 5.04, 33.89], [-1.33, 2.57, 33.15], [-1.33, 7.67, 32.7], [-9.67, 5.37, 31.91], [-9.67, 1.81, 31.44], [-9.67, 7.99, 30.71], [-1.33, 3.66, 30.73], [-1.33, 6.14, 29.97], [-1.33, 1.05, 29.51], [-9.67, 3.33, 28.67], [-9.67, 6.9, 28.22], [-9.67, 0.71, 27.57], [-1.33, 5.04, 27.61], [-1.33, 2.57, 26.74], [-1.33, 7.56, 26.44], [-2.99, 5.54, 38.15], [-3.0, 1.78, 37.84], [-3.0, 8.0, 36.96], [-4.67, 3.65, 37.06], [-4.66, 6.12, 36.35], [-4.67, 1.04, 35.89], [-3.0, 3.32, 35.12], [-3.0, 6.9, 34.62], [-3.0, 0.71, 33.85], [-4.67, 5.04, 33.89], [-4.67, 2.57, 33.15], [-4.67, 7.67, 32.7], [-3.0, 5.37, 31.91], [-3.0, 1.81, 31.44], [-3.0, 8.0, 30.71], [-4.67, 3.66, 30.73], [-4.67, 6.14, 29.97], [-4.67, 1.05, 29.5], [-3.0, 3.33, 28.67], [-3.0, 6.9, 28.22], [-3.0, 0.71, 27.56], [-4.67, 5.04, 27.62], [-4.67, 2.57, 26.74], [-4.66, 7.55, 26.45], [-6.33, 5.54, 38.15], [-6.34, 1.78, 37.84], [-6.33, 8.0, 36.96], [-8.0, 3.65, 37.06], [-8.0, 6.12, 36.35], [-8.0, 1.04, 35.89], [-6.33, 3.32, 35.12], [-6.33, 6.9, 34.62], [-6.34, 0.71, 33.85], [-8.0, 5.04, 33.89], [-8.0, 2.57, 33.15], [-8.0, 7.67, 32.7], [-6.33, 5.37, 31.91], [-6.33, 1.81, 31.44], [-6.34, 8.0, 30.71], [-8.0, 3.66, 30.73], [-8.0, 6.14, 29.97], [-8.0, 1.05, 29.5], [-6.33, 3.33, 28.68], [-6.33, 6.9, 28.22], [-6.33, 0.71, 27.56], [-8.0, 5.03, 27.62], [-8.0, 2.57, 26.74], [-8.01, 7.56, 26.45]], "relaxed_positions_A": [[-7.49, 1.44, 6.65], [-6.24, 0.72, 6.65], [-6.27, 0.71, 9.97], [-7.52, 1.44, 9.97], [-7.51, 1.44, 13.34], [-6.26, 0.72, 13.34], [-6.26, 0.72, 16.57], [-7.51, 1.44, 16.57], [-7.52, 1.47, 19.84], [-6.27, 0.75, 19.84], [-6.27, 0.72, 23.13], [-7.52, 1.44, 23.14], [-8.74, 3.61, 6.65], [-7.49, 2.89, 6.65], [-7.52, 2.88, 9.97], [-8.77, 3.6, 9.97], [-8.76, 3.61, 13.34], [-7.51, 2.89, 13.34], [-7.51, 2.89, 16.57], [-8.76, 3.61, 16.57], [-8.77, 3.64, 19.84], [-7.52, 2.91, 19.84], [-7.52, 2.89, 23.13], [-8.77, 3.61, 23.13], [-4.99, 1.44, 6.65], [-3.74, 0.72, 6.65], [-3.76, 0.71, 9.97], [-5.01, 1.44, 9.97], [-5.0, 1.44, 13.34], [-3.75, 0.72, 13.34], [-3.75, 0.72, 16.57], [-5.0, 1.44, 16.57], [-5.02, 1.47, 19.84], [-3.76, 0.74, 19.84], [-3.76, 0.72, 23.13], [-5.02, 1.44, 23.14], [-6.24, 3.61, 6.65], [-4.99, 2.89, 6.65], [-5.01, 2.88, 9.97], [-6.27, 3.6, 9.97], [-6.26, 3.61, 13.34], [-5.0, 2.89, 13.34], [-5.0, 2.89, 16.57], [-6.26, 3.61, 16.57], [-6.27, 3.64, 19.84], [-5.02, 2.91, 19.84], [-5.02, 2.89, 23.13], [-6.27, 3.61, 23.13], [-7.49, 5.78, 6.65], [-6.24, 5.06, 6.65], [-6.27, 5.05, 9.97], [-7.52, 5.77, 9.97], [-7.51, 5.78, 13.34], [-6.26, 5.06, 13.34], [-6.26, 5.06, 16.57], [-7.51, 5.78, 16.57], [-7.52, 5.8, 19.84], [-6.27, 5.08, 19.84], [-6.27, 5.05, 23.12], [-7.52, 5.78, 23.1], [-8.74, 7.95, 6.65], [-7.49, 7.22, 6.65], [-7.52, 7.21, 9.97], [-8.77, 7.94, 9.97], [-8.76, 7.95, 13.34], [-7.51, 7.22, 13.34], [-7.51, 7.22, 16.57], [-8.76, 7.95, 16.57], [-8.77, 7.97, 19.84], [-7.52, 7.25, 19.84], [-7.52, 7.22, 23.11], [-8.77, 7.94, 23.11], [-2.49, 1.44, 6.65], [-1.23, 0.72, 6.65], [-1.26, 0.71, 9.97], [-2.51, 1.44, 9.97], [-2.5, 1.44, 13.34], [-1.25, 0.72, 13.34], [-1.25, 0.72, 16.57], [-2.5, 1.44, 16.57], [-2.51, 1.47, 19.84], [-1.26, 0.74, 19.84], [-1.26, 0.72, 23.13], [-2.51, 1.44, 23.13], [-3.74, 3.61, 6.65], [-2.49, 2.89, 6.65], [-2.51, 2.88, 9.97], [-3.76, 3.6, 9.97], [-3.75, 3.61, 13.34], [-2.5, 2.89, 13.34], [-2.5, 2.89, 16.57], [-3.75, 3.61, 16.57], [-3.76, 3.63, 19.84], [-2.51, 2.91, 19.84], [-2.52, 2.89, 23.14], [-3.77, 3.61, 23.13], [-4.99, 5.78, 6.65], [-3.74, 5.06, 6.65], [-3.76, 5.05, 9.97], [-5.01, 5.77, 9.97], [-5.0, 5.78, 13.34], [-3.75, 5.06, 13.34], [-3.75, 5.06, 16.57], [-5.0, 5.78, 16.57], [-5.01, 5.8, 19.84], [-3.76, 5.08, 19.84], [-3.77, 5.05, 23.13], [-5.02, 5.78, 23.1], [-6.24, 7.95, 6.65], [-4.99, 7.22, 6.65], [-5.01, 7.21, 9.97], [-6.27, 7.94, 9.97], [-6.26, 7.95, 13.34], [-5.0, 7.22, 13.34], [-5.0, 7.22, 16.57], [-6.26, 7.95, 16.57], [-6.27, 7.97, 19.84], [-5.02, 7.25, 19.84], [-5.02, 7.22, 23.1], [-6.27, 7.95, 23.11], [-9.99, 1.44, 6.65], [-8.74, 0.72, 6.65], [-8.77, 0.71, 9.97], [-0.01, 1.44, 9.97], [0.0, 1.44, 13.34], [-8.76, 0.72, 13.34], [-8.76, 0.72, 16.57], [0.0, 1.44, 16.57], [-0.01, 1.47, 19.84], [-8.77, 0.74, 19.84], [-8.77, 0.72, 23.13], [-0.01, 1.45, 23.13], [-1.23, 3.61, 6.65], [-9.99, 2.89, 6.65], [-0.01, 2.88, 9.97], [-1.26, 3.6, 9.97], [-1.25, 3.61, 13.34], [0.0, 2.89, 13.34], [0.0, 2.89, 16.57], [-1.25, 3.61, 16.57], [-1.26, 3.63, 19.84], [-0.01, 2.91, 19.84], [-0.02, 2.89, 23.14], [-1.27, 3.61, 23.13], [-2.49, 5.78, 6.65], [-1.23, 5.06, 6.65], [-1.26, 5.05, 9.97], [-2.51, 5.77, 9.97], [-2.5, 5.78, 13.34], [-1.25, 5.06, 13.34], [-1.25, 5.06, 16.57], [-2.5, 5.78, 16.57], [-2.51, 5.8, 19.84], [-1.26, 5.08, 19.84], [-1.27, 5.06, 23.14], [-2.52, 5.78, 23.12], [-3.74, 7.95, 6.65], [-2.49, 7.22, 6.65], [-2.51, 7.21, 9.97], [-3.76, 7.94, 9.97], [-3.75, 7.95, 13.34], [-2.5, 7.22, 13.34], [-2.5, 7.22, 16.57], [-3.75, 7.95, 16.57], [-3.76, 7.97, 19.84], [-2.51, 7.24, 19.84], [-2.52, 7.22, 23.11], [-3.77, 7.94, 23.11], [-9.99, 5.78, 6.65], [-8.74, 5.06, 6.65], [-8.77, 5.05, 9.97], [-0.01, 5.77, 9.97], [0.0, 5.78, 13.34], [-8.76, 5.06, 13.34], [-8.76, 5.06, 16.57], [0.0, 5.78, 16.57], [-0.01, 5.8, 19.84], [-8.77, 5.08, 19.84], [-8.77, 5.06, 23.13], [-0.02, 5.78, 23.13], [-1.23, 7.95, 6.65], [-9.99, 7.22, 6.65], [-0.01, 7.21, 9.97], [-1.26, 7.94, 9.97], [-1.25, 7.95, 13.34], [0.0, 7.22, 13.34], [0.0, 7.22, 16.57], [-1.25, 7.95, 16.57], [-1.26, 7.97, 19.84], [-0.01, 7.25, 19.84], [-0.01, 7.22, 23.11], [-1.27, 7.94, 23.11], [-9.67, 5.54, 38.15], [-9.67, 1.78, 37.83], [-9.67, 8.01, 36.95], [-1.33, 3.65, 37.05], [-1.33, 6.12, 36.34], [-1.33, 1.04, 35.89], [-9.67, 3.32, 35.11], [-9.67, 6.9, 34.61], [-9.67, 0.71, 33.84], [-1.33, 5.04, 33.88], [-1.33, 2.57, 33.15], [-1.33, 7.67, 32.69], [-9.67, 5.37, 31.9], [-9.67, 1.83, 31.41], [-9.67, 8.02, 30.69], [-1.33, 3.68, 30.71], [-1.33, 6.15, 29.97], [-1.33, 1.07, 29.49], [-9.67, 3.31, 28.64], [-9.67, 6.91, 28.22], [-9.67, 0.73, 27.55], [-1.33, 5.05, 27.58], [-1.33, 2.62, 26.65], [-1.33, 7.56, 26.41], [-2.99, 5.54, 38.15], [-3.0, 1.78, 37.83], [-3.0, 8.01, 36.95], [-4.67, 3.65, 37.05], [-4.66, 6.12, 36.34], [-4.67, 1.04, 35.89], [-3.0, 3.32, 35.11], [-3.0, 6.9, 34.61], [-3.0, 0.71, 33.84], [-4.67, 5.04, 33.88], [-4.67, 2.57, 33.15], [-4.67, 7.67, 32.69], [-3.0, 5.37, 31.9], [-3.0, 1.83, 31.41], [-3.0, 8.02, 30.69], [-4.67, 3.68, 30.71], [-4.67, 6.15, 29.97], [-4.67, 1.07, 29.49], [-3.0, 3.31, 28.64], [-3.0, 6.91, 28.22], [-3.0, 0.73, 27.55], [-4.67, 5.05, 27.58], [-4.66, 2.62, 26.65], [-4.66, 7.56, 26.41], [-6.33, 5.54, 38.15], [-6.34, 1.78, 37.83], [-6.33, 8.01, 36.95], [-8.0, 3.65, 37.05], [-8.0, 6.12, 36.34], [-8.0, 1.04, 35.89], [-6.33, 3.32, 35.11], [-6.33, 6.9, 34.61], [-6.33, 0.71, 33.84], [-8.0, 5.04, 33.88], [-8.0, 2.57, 33.15], [-8.0, 7.67, 32.69], [-6.33, 5.37, 31.9], [-6.33, 1.83, 31.41], [-6.33, 8.02, 30.69], [-8.0, 3.68, 30.71], [-8.0, 6.15, 29.97], [-8.0, 1.07, 29.49], [-6.33, 3.3, 28.64], [-6.33, 6.91, 28.22], [-6.33, 0.73, 27.55], [-8.0, 5.05, 27.58], [-8.01, 2.62, 26.65], [-8.01, 7.56, 26.41]], "largest_force_eV_per_A": 0.153}, "run_times": ["structure search with the learned potential PET-MAD and D3 (264 atoms): 1,330 s on 16 vCPUs (AMD EPYC).", "r²SCAN+rVV10 potentials and edges of a bulk crystal in our DFT code (4 atoms): 3 s on 16 vCPUs (AMD EPYC).", "HSE06 band edges of a bulk crystal in our DFT code (4 atoms): 4 s on 16 vCPUs (AMD EPYC).", "r²SCAN+rVV10 relaxation of a slab in our DFT code, 3 runs (72 to 264 atoms): 56 to 635 s each on 16 vCPUs (AMD EPYC).", "r²SCAN+rVV10 single point of a slab in our DFT code (264 atoms): 181 s on 60 vCPUs (AMD EPYC).", "r²SCAN+rVV10 single point of a slab in our DFT code, 2 runs (72 to 192 atoms): 91 to 92 s each on 16 vCPUs (AMD EPYC, Intel Xeon)."]}